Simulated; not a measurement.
{"series": "Adsorption of the compounds MCl3 on Si(100)-(2×1), with one H on each dimer atom", "what_changes": "the central atom M", "about": "These values are gathered from the members' own records, and the series may have further members that aren't given here. A pair of members is compared in the methods that have both. The methods disagree on it if two put it in opposite orders, each by more than any stated margin, and it's otherwise too close to tell if one is within that margin. Signs are counted likewise. A percentage is null where the mean size is within the margin. Agreement between methods doesn't show that they're right.", "quantities": [{"quantity": "adsorption energy, in eV", "methods_and_checks": ["Plane-wave PAW DFT, with one adsorbate in a periodic slab's cell. A learned potential proposed the poses, r²SCAN+rVV10 relaxed the best, and the other functionals took its lowest structure, which they relaxed again on metals and left as it was elsewhere, so another form may be lower in them. Each value is for the lowest structure found in which the adsorbate stays whole, counted from the clean slab and the free adsorbate, and is negative for binding. A member that reacted in every start, or in effect in its lowest structure, is missing. Reactions weren't searched for and no barrier was calculated, so a member with no remark on a lower product may be only metastable too. Members can also differ in their cell, as each one's coverage shows, and unlike surfaces in their slab's thickness and in how fully they're ended."], "members": [{"member": "BCl3", "note": "0.8 per nm²; no bond to the surface; its class is unchecked against measurements", "r²SCAN+rVV10": -0.26, "rev-vdW-DF2": -0.26, "RPBE-D3": -0.25, "HSE06-D3": -0.36, "ωB97M-V": -0.33}, {"member": "AlCl3", "note": "0.8 per nm²; Al bonded to the surface's H at 1.80 Å; counted from the monomer, though its vapour can be largely dimers; its class is unchecked against measurements", "r²SCAN+rVV10": -0.74, "rev-vdW-DF2": -0.69, "RPBE-D3": -0.66, "HSE06-D3": -0.93, "ωB97M-V": -0.81}, {"member": "PCl3", "note": "0.8 per nm²; no bond to the surface; the search also met a lower product of a reaction, at -0.98 eV in r²SCAN+rVV10; its class is unchecked against measurements", "r²SCAN+rVV10": -0.32, "rev-vdW-DF2": -0.32, "RPBE-D3": -0.3, "HSE06-D3": -0.47, "ωB97M-V": -0.39}, {"member": "GaCl3", "note": "0.8 per nm²; Ga bonded to the surface's H at 1.81 Å; counted from the monomer, though its vapour can be largely dimers; the search also met a lower product of a reaction, at -0.78 eV in r²SCAN+rVV10; its class is unchecked against measurements", "r²SCAN+rVV10": -0.67, "rev-vdW-DF2": -0.6, "RPBE-D3": -0.56, "HSE06-D3": -0.82, "ωB97M-V": -0.7}, {"member": "InCl3", "note": "0.8 per nm²; In bonded to the surface's H at 2.00 Å; counted from the monomer, though its vapour can be largely dimers; the search also met a lower product of a reaction, at -0.96 eV in r²SCAN+rVV10; its class is unchecked against measurements", "r²SCAN+rVV10": -0.72, "rev-vdW-DF2": -0.65, "RPBE-D3": -0.58, "HSE06-D3": -0.89, "ωB97M-V": -0.76}], "agreement": {"margin": 0.05, "all methods": {"on_each_member's_sign": {"agree": 5, "disagree": 0}, "on_each_pair's_order": {"agree": 7, "disagree": 0, "too_close_to_tell": 3}}, "rev-vdW-DF2 against r²SCAN+rVV10": {"on_each_member's_sign": {"agree": 5, "disagree": 0}, "on_each_pair's_order": {"agree": 8, "disagree": 0, "too_close_to_tell": 2}, "mean_difference": 0.038, "mean_absolute_difference_as_percent_of_the_mean_size": 7.0, "mean_absolute_difference_in_changes_between_members_as_percent_of_their_mean_size": 15.4}, "RPBE-D3 against r²SCAN+rVV10": {"on_each_member's_sign": {"agree": 5, "disagree": 0}, "on_each_pair's_order": {"agree": 7, "disagree": 0, "too_close_to_tell": 3}, "mean_difference": 0.072, "mean_absolute_difference_as_percent_of_the_mean_size": 13.3, "mean_absolute_difference_in_changes_between_members_as_percent_of_their_mean_size": 25.7}, "HSE06-D3 against r²SCAN+rVV10": {"on_each_member's_sign": {"agree": 5, "disagree": 0}, "on_each_pair's_order": {"agree": 8, "disagree": 0, "too_close_to_tell": 2}, "mean_difference": -0.152, "mean_absolute_difference_as_percent_of_the_mean_size": 28.0, "mean_absolute_difference_in_changes_between_members_as_percent_of_their_mean_size": 14.7}, "ωB97M-V against r²SCAN+rVV10": {"on_each_member's_sign": {"agree": 5, "disagree": 0}, "on_each_pair's_order": {"agree": 8, "disagree": 0, "too_close_to_tell": 2}, "mean_difference": -0.056, "mean_absolute_difference_as_percent_of_the_mean_size": 10.3, "mean_absolute_difference_in_changes_between_members_as_percent_of_their_mean_size": 8.1}}}]}